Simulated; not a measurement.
{"material": "amorphous Al₇₀Ta₁₉Si₁₁ oxide", "family": "silicate, aluminate and oxynitride glasses", "design": {"Al": 70, "Mg": 0, "Sr": 0, "La": 0, "Y": 0, "Sc": 0, "Ta": 19, "Ti": 0, "nitrogen": 0}, "nominal_atomic_percent": {"Al": 25.5, "Ta": 6.92, "Si": 4.01, "O": 63.57}, "method": "One small cell of this glass, which a learned potential quenched from the melt. r²SCAN in the DFT code relaxed the atoms without spin, in a cell whose volume the potential had set, and HSE06 was run on the result. A gap lies between a cell's highest filled and lowest empty levels at Γ, so tail and defect states count. The formation energy is from the elements' crystals and O₂ and N₂ molecules, with no correction. The quench is many orders of magnitude faster than any real melt's, and the glass has no hydrogen or pores, so a deposited film may be denser or lighter. This composition may crystallise or unmix when it is really melted.", "check_against_measurements": "None of these values has been checked against measurements.", "atoms_in_the_cell": {"Al": 21, "O": 52, "Si": 4, "Ta": 5}, "shows_crystalline_order": false, "formation_energy_ev_per_atom": -3.033, "r2scan_gap_ev": 3.526, "hse06_gap_ev": 4.676, "relaxation": {"converged": true, "steps": 14, "energy_change_ev": -0.18, "largest_force_left_ev_per_angstrom": 0.013}, "structure_from_the_learned_potential": {"cubic_cell_side_angstrom": 10.123, "positions_angstrom": {"Al": [[10.021, 3.21, 2.102], [4.933, 0.731, 7.65], [0.804, 8.522, 3.831], [9.563, 1.746, 7.045], [6.455, 5.559, 4.876], [1.228, 8.476, 0.744], [6.946, 8.239, 2.879], [6.558, 2.305, 6.003], [0.757, 1.217, 4.324], [8.374, 9.798, 5.263], [4.209, 1.629, 3.613], [3.886, 4.765, 3.639], [8.155, 1.097, 2.256], [7.937, 3.801, 0.115], [2.598, 1.879, 6.078], [0.133, 5.897, 9.579], [1.727, 0.134, 8.267], [5.355, 4.584, 9.427], [9.742, 8.508, 7.82], [9.446, 6.231, 1.994], [2.67, 7.571, 6.636]], "O": [[4.012, 3.443, 9.865], [7.153, 4.571, 8.823], [4.108, 0.67, 2.132], [10.074, 0.223, 7.796], [1.452, 3.086, 1.309], [1.647, 1.91, 8.696], [8.373, 8.592, 6.612], [7.838, 10.024, 0.974], [4.839, 0.07, 9.325], [2.474, 5.822, 6.48], [4.468, 3.276, 2.849], [6.563, 4.682, 3.312], [8.103, 7.537, 1.561], [7.107, 8.216, 9.132], [4.68, 5.132, 5.207], [9.952, 4.755, 2.99], [4.416, 7.763, 7.116], [6.313, 3.761, 0.839], [9.967, 7.066, 3.554], [0.667, 6.803, 0.888], [3.995, 6.136, 2.642], [3.165, 0.558, 7.151], [9.359, 6.441, 8.152], [0.797, 2.001, 5.924], [9.124, 3.266, 7.838], [1.479, 8.416, 7.661], [6.014, 9.729, 6.769], [9.063, 5.105, 0.537], [3.21, 7.815, 0.786], [9.77, 5.162, 5.855], [5.162, 6.079, 0.22], [7.216, 4.027, 5.834], [5.211, 1.735, 5.006], [3.205, 3.369, 6.552], [2.218, 4.529, 4.069], [0.032, 9.779, 4.785], [6.67, 7.161, 4.174], [8.163, 1.338, 5.947], [5.411, 8.314, 1.736], [1.444, 4.886, 9.105], [7.715, 9.714, 3.591], [6.96, 6.33, 6.598], [9.654, 8.608, 9.712], [5.853, 2.178, 7.594], [2.564, 1.388, 4.321], [2.172, 9.778, 9.971], [9.74, 1.763, 3.127], [4.703, 5.107, 7.88], [1.243, 9.19, 2.323], [1.826, 7.57, 4.95], [8.743, 2.549, 1.04], [6.745, 2.013, 2.748]], "Si": [[8.128, 8.628, 0.258], [3.791, 4.837, 6.628], [4.5, 6.915, 1.368], [6.108, 3.438, 2.43]], "Ta": [[8.324, 4.902, 7.234], [3.98, 9.646, 0.715], [6.323, 8.006, 7.359], [2.191, 3.315, 9.743], [0.897, 5.7, 4.625]]}}, "structure_relaxed_by_dft": {"cubic_cell_side_angstrom": 10.123, "positions_angstrom": {"Al": [[10.037, 3.206, 2.098], [4.942, 0.728, 7.613], [0.829, 8.501, 3.877], [9.586, 1.753, 7.012], [6.452, 5.582, 4.868], [1.522, 8.392, 0.878], [6.954, 8.263, 2.873], [6.575, 2.273, 6.002], [0.781, 1.217, 4.3], [8.381, 9.794, 5.254], [4.245, 1.638, 3.621], [3.839, 4.788, 3.651], [8.134, 1.095, 2.243], [7.914, 3.846, 0.157], [2.604, 1.878, 6.081], [0.097, 5.941, 9.544], [1.743, 0.14, 8.304], [5.346, 4.576, 9.434], [9.712, 8.56, 7.79], [9.426, 6.276, 1.958], [2.621, 7.497, 6.699]], "O": [[3.981, 3.476, 9.859], [7.153, 4.543, 8.82], [4.181, 0.717, 2.105], [10.118, 0.247, 7.767], [1.48, 3.11, 1.347], [1.659, 1.916, 8.717], [8.36, 8.605, 6.601], [7.744, 10.036, 0.946], [4.865, 0.132, 9.331], [2.464, 5.759, 6.537], [4.498, 3.308, 2.904], [6.64, 4.706, 3.31], [8.068, 7.565, 1.545], [6.91, 8.198, 9.162], [4.669, 5.144, 5.2], [9.936, 4.787, 2.959], [4.356, 7.741, 7.162], [6.297, 3.767, 0.864], [9.961, 7.091, 3.511], [0.651, 6.876, 0.844], [3.975, 6.152, 2.642], [3.164, 0.54, 7.149], [9.33, 6.38, 8.084], [0.814, 2.025, 5.89], [9.129, 3.27, 7.782], [1.457, 8.388, 7.713], [6.004, 9.68, 6.745], [9.039, 5.163, 0.53], [3.269, 7.799, 0.755], [9.73, 5.127, 5.799], [5.218, 6.083, 0.235], [7.18, 4.017, 5.842], [5.225, 1.671, 5.031], [3.297, 3.32, 6.574], [2.179, 4.513, 4.079], [0.055, 9.78, 4.779], [6.622, 7.194, 4.152], [8.182, 1.326, 5.927], [5.403, 8.329, 1.737], [1.415, 4.904, 9.131], [7.745, 9.722, 3.567], [6.939, 6.335, 6.569], [9.451, 8.58, 9.576], [5.912, 2.132, 7.598], [2.591, 1.383, 4.314], [2.239, 9.765, 10.018], [9.754, 1.751, 3.106], [4.731, 5.112, 7.877], [1.431, 9.142, 2.421], [1.76, 7.505, 5.017], [8.741, 2.58, 1.041], [6.757, 2.031, 2.783]], "Si": [[8.026, 8.638, 0.212], [3.809, 4.818, 6.636], [4.528, 6.903, 1.37], [6.127, 3.462, 2.461]], "Ta": [[8.284, 4.871, 7.237], [4.084, 9.668, 0.721], [6.244, 7.974, 7.368], [2.168, 3.341, 9.761], [0.83, 5.676, 4.585]]}}, "run_times": ["a learned potential's quench at 7 K/ps in LAMMPS, 4 melts to a run, 4 runs (400 to 401 atoms): 3,744 to 4,257 s each on 4 vCPUs (AMD EPYC).", "a learned potential's quench of 6 small cells in LAMMPS (80 atoms): 291 s on 4 vCPUs (AMD EPYC).", "r²SCAN relaxation, 6 runs (79 to 82 atoms): 19 to 78 s each on 16 vCPUs (AMD EPYC, Intel Xeon).", "r²SCAN single point, 6 runs (79 to 82 atoms): 6 to 15 s each on 16 vCPUs (AMD EPYC, Intel Xeon).", "HSE06 single point, 6 runs (79 to 82 atoms): 11 to 54 s each on 16 vCPUs (AMD EPYC, Intel Xeon)."]}